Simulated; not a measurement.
{"reaction": "Al(C2H5)2Cl + Zn(C2H5)2 → Al(C2H5)3 + Zn(C2H5)Cl", "what": "Exchange of ligands in the gas: Cl on Al changes places with C2H5 on the Zn of Zn(C2H5)2.", "about": "One reaction of two uncharged molecules in the gas. The first is a precursor for atomic layer or chemical vapour deposition, a fragment of one or the product of its earlier exchanges, and the other a co-reactant, etchant, by-product or radical that it may meet. Such reactions run where doses overlap, and are only analogues of those on a surface. The reaction was listed by rule, so the same pair may react faster in another way, and its molecules may never have been made. Each is taken as a monomer, though some, such as BH3 and many of Al's, dimerise. Formulas show which atoms are joined, and no multiple bonds.", "method": {"program": "PySCF 2.15.1, in Gaussian basis sets with density fitting. Elements beyond Kr have scalar-relativistic core potentials, and lighter ones no relativity.", "search": "The learned potential OrbMol-v2 searched each molecule's shapes, conformers and spins. It sought the path from random guesses with the bonds half made, and by drawing the free molecules together, and followed each saddle down on both sides. Isomers of one complex are taken to interconvert freely.", "structures": "The lowest few forms of each molecule and the lowest path's saddles were relaxed in ωB97X-D3(BJ), in def2-TZVP with def2-SVP on C and H. So were that path's intermediates, and the reactants' complex and the deepest one where the potential binds them by over 34 kJ/mol, in one whole spin. That functional also gave the harmonic vibrations (by finite differences), the dipoles, the Mayer bond orders and the Hirshfeld charges, whose free atoms are spherical, spin-restricted Hartree–Fock ones.", "energies": "Single points on those structures in def2-TZVPD, with no counterpoise correction. ωB97M-V is the main method, and each molecule has the spin that is lowest in it. Open shells are unrestricted, and so is a singlet saddle, pair's complex or molecule with a partly filled d shell, where ωB97X-D3(BJ) finds that lower. Those states were tested for stability only in that functional, from which the others start. The d⁰ molecules of Cr, Ru and Os were tested too, unless a doubt says otherwise, but are taken as open shells only where all four functionals prefer that by 8 kJ/mol or more, since exact exchange favours it. Other singlet molecules are restricted and untested. r²SCAN has no exact exchange, and usually puts barriers too low. Spin–orbit coupling is left out, but for the levels of free O, OH and halogen atoms, which are from separate first-order PBE0 runs in our DFT code.", "CCSD(T)": "On restricted Hartree–Fock orbitals with a frozen core, in def2-TZVPP, plus MP2's change on going to def2-QZVPP. It isn't extrapolated to a complete basis. Transition metals' outer s and p shells, and the d shells of Ga to Br and In to I, are correlated in these valence bases with no counterpoise correction, which overbinds their saddles and complexes (by up to 26 kJ/mol, or 39%, in a few tests in MP2).", "thermal_terms": "Ideal gases at 1 bar, of rigid rotors with unscaled harmonic vibrations, each in one conformer. The entropy of modes under about 100 cm⁻¹ is damped by Grimme's formula. All the methods share these terms.", "rates": "Transition-state theory from the free reactants over each saddle, with Eckart's tunnelling. That is in series with their meeting, as hard spheres 5 Å across, and with the products' parting, by detailed balance with such a meeting (or for a single product, with its falling apart at kT/h). They're forward rates, in the limit of high pressure, with any complex in a steady state. An error of 10 kJ/mol changes one eightfold at 300 °C. The shared entropies' error can be tenfold too, and isn't in the spread."}, "known_errors": ["Against measurements on small molecules, ωB97M-V missed three of our five marks. Its reaction enthalpies are off by 7 kJ/mol on average (8%) in 27 cases with no transition metal, which passed, and by 20 (24%) in 14 with one, which missed. Its 16 rates of abstraction are off threefold on average, which passed. Its 12 other rates are off twentyfold, and their changes between like cases by 106%, which missed. The worst are its only two of transition metals: Ti(NMe2)4 with NH3 is ten million times too slow, for no known reason, and Fe(CO)4 with H2, which changes spin, 20,000 times too fast. Its 20 activation energies are off by 7 kJ/mol (42%), which missed. In that order CCSD(T), which lacks that Ti case, is off by 6%, 16%, elevenfold, eightfold and 21%. Four more cases have no calculated rate. Nearly all the rates are of silanes and germanes, and none is of Mo, W, Ru, Rh or Ir, nor of an exchange between centres, a silylation, an addition to an oxo or a transfer of O.", "In 47 random cases with a rate, most of them small, a separate search from other random starts gave one over ten times higher in 1 (2%), by 300,000 times, and over ten times lower in 2.", "DFT refines only the potential's lowest saddle for a stage, unless that fails. "], "molecules": {"Al(C2H5)2Cl": {"spin": "singlet", "reacting_bonds": ["Al–Cl 2.11 Å, order 1.14"], "charges_e": ["Al +0.56"], "dipole_D": 2.16, "symmetry_number": 2}, "Zn(C2H5)2": {"spin": "singlet", "reacting_bonds": ["Zn–C 1.96 Å, order 0.97"], "charges_e": ["Zn +0.48"], "dipole_D": 0.13, "symmetry_number": 2}, "Al(C2H5)3": {"spin": "singlet", "reacting_bonds": ["Al–C 1.96 Å, order 1.03"], "charges_e": ["Al +0.57"], "dipole_D": 0.0, "symmetry_number": 3}, "Zn(C2H5)Cl": {"spin": "singlet", "reacting_bonds": ["Zn–Cl 2.11 Å, order 1.02"], "charges_e": ["Zn +0.50"], "dipole_D": 2.61, "symmetry_number": 1}}, "reaction_enthalpy_at_298_K_kJ_mol": {"ωB97M-V": 12.5, "PW6B95-D3(BJ)": 12.2, "PBE0-D3(BJ)": 11.7, "r²SCAN-D4": 14.7, "CCSD(T)": 17.6, "range": "5.9 kJ/mol, 43% of their mean size", "signs": "agree"}, "of_which_zero_point_kJ_mol": -1.2, "reaction_entropy_at_298_K_J_mol_K": -6.9, "ωB97M-V_reaction_free_energy_at_1_bar_kJ_mol": {"100 °C": 15.2, "200 °C": 16.0, "300 °C": 16.9, "400 °C": 17.7}, "paths": [{"whole_spin": "singlet", "tries": 224, "path": "The lowest that one search found. A lower one may exist.", "another_search": "Those tries were in two searches, and the other's path is 3.8 powers of ten slower at 300 °C in ωB97M-V.", "stages": [{"no_barrier": "On the potential the free reactants can fall together into an intermediate with both the old and the new bonds with no barrier. ωB97X-D3(BJ) single points at 20 places on that approach, from +4 to -103 kJ/mol over those molecules in their lowest spins, show none over 4 kJ/mol, though one between two of them wouldn't show, and that functional and basis tend to bind more than ωB97M-V does."}, {"no_barrier": "On the potential the free products can fall together into an intermediate with both the old and the new bonds with no barrier. ωB97X-D3(BJ) single points at 23 places on that approach, from +6 to -106 kJ/mol over those molecules in their lowest spins, show none over 4 kJ/mol, though one between two of them wouldn't show, and that functional and basis tend to bind more than ωB97M-V does."}], "lowest_complexes_found": [{"what": "the products' complex", "enthalpy_over_the_free_reactants_at_298_K_kJ_mol": {"ωB97M-V": -64.2, "PW6B95-D3(BJ)": -69.8, "PBE0-D3(BJ)": -69.1, "r²SCAN-D4": -69.2, "range": "5.6 kJ/mol, 8% of their mean size", "signs": "agree"}, "entropy_at_298_K_J_mol_K": -186.7, "parting": ["Al–Cl 2.26 Å, order 0.69", "Zn–C 2.14 Å, order 0.61"], "forming": ["Al–C 2.14 Å, order 0.47", "Zn–Cl 2.47 Å, order 0.43"], "charge_on_the_first_reactants_atoms_e": -0.17}, {"what": "the reactants' complex", "enthalpy_over_the_free_reactants_at_298_K_kJ_mol": {"ωB97M-V": -54.2, "PW6B95-D3(BJ)": -57.9, "PBE0-D3(BJ)": -59.1, "r²SCAN-D4": -62.7, "range": "8.5 kJ/mol, 15% of their mean size", "signs": "agree"}, "entropy_at_298_K_J_mol_K": -194.8, "parting": ["Al–Cl 2.13 Å, order 1.11", "Zn–C 2.13 Å, order 0.55"], "forming": ["Al–C 2.15 Å, order 0.53", "Zn–Cl 4.21 Å, order 0.00"], "other_bonds_between_the_two": ["Al–Zn 2.47 Å, order 0.16", "C–Zn 2.25 Å, order 0.35"], "charge_on_the_first_reactants_atoms_e": -0.17}]}], "rates": {"caution": "Some of these results are doubtful; see the notes after them.", "no_saddle": "The methods enter only by the reaction's free energy, so their agreement says nothing of the rate's error.", "°C": [100, 200, 300, 400], "log10_rate_constant_cm3_per_molecule_and_s": {"ωB97M-V": [-11.7, -11.3, -11.0, -10.8], "PW6B95-D3(BJ)": [-11.6, -11.2, -11.0, -10.8], "PBE0-D3(BJ)": [-11.6, -11.2, -10.9, -10.8], "r²SCAN-D4": [-12.0, -11.5, -11.2, -11.0], "CCSD(T)": [-12.4, -11.8, -11.5, -11.2], "range": [0.8, 0.6, 0.6, 0.4]}, "ωB97M-V_log10_chance_per_collision": [-2.1, -1.8, -1.5, -1.4], "ωB97M-V_limited_at_300_°C_by": "the products' parting, so this is only a ceiling, and the need to line up can make the real rate far lower", "notes_on_the_results": {"caution": ["The other search's path has a saddle, whose enthalpy in ωB97M-V is -12 kJ/mol over the free reactants, and gives a log10 rate constant of -14.8 at 300 °C. The path here may go through as narrow a pass, whose entropy its ceiling leaves out, so the real rate may be as low as that."]}}, "doubts": ["Some of these results are doubtful; see the notes after them."], "notes_on_the_results": {"doubts": ["The other search's path has a saddle, whose enthalpy in ωB97M-V is -12 kJ/mol over the free reactants, and gives a log10 rate constant of -14.8 at 300 °C. The path here may go through as narrow a pass, whose entropy its ceiling leaves out, so the real rate may be as low as that."]}, "run_times": ["search over shapes, conformers and spins, with the learned potential OrbMol-v2, 4 runs (9 to 22 atoms): 19 to 98 s each on 4 vCPUs (AMD EPYC).", "ωB97X-D3(BJ) relaxations and vibrations, and single points in four functionals, in PySCF, 3 runs (15 to 22 atoms): 303 to 856 s each on 8 vCPUs (AMD EPYC).", "ωB97X-D3(BJ) relaxations and vibrations, and single points in four functionals, in PySCF (9 atoms): 205 s on 4 vCPUs (AMD EPYC).", "search for a reaction's path, with the learned potential OrbMol-v2, 2 runs (31 atoms): 1,567 to 2,839 s each on 16 vCPUs (AMD EPYC).", "ωB97X-D3(BJ) single points along a path, and a saddle search from its top, in PySCF (31 atoms): 12,952 s on 16 vCPUs (AMD EPYC).", "ωB97X-D3(BJ) relaxation of a complex, its vibrations, and single points in four functionals, in PySCF, 2 runs (31 atoms): 3,191 to 3,638 s each on 16 vCPUs (AMD EPYC).", "ωB97X-D3(BJ) single points along a path, in PySCF, 2 runs (31 atoms): 575 to 1,007 s each on 16 vCPUs (AMD EPYC, Intel Xeon).", "CCSD(T) in a triple-zeta basis, and MP2 in that and a quadruple-zeta one, in PySCF, 2 runs (15 to 16 atoms): 795 to 1,568 s each on 16 vCPUs (AMD EPYC).", "CCSD(T) in a triple-zeta basis, and MP2 in that and a quadruple-zeta one, in PySCF (22 atoms): 1,993 s on 32 vCPUs (AMD EPYC).", "CCSD(T) in a triple-zeta basis, and MP2 in that and a quadruple-zeta one, in PySCF (9 atoms): 350 s on 8 vCPUs (AMD EPYC)."]}